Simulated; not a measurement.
{"property": "local vibrational modes of a defect", "host": "silicon", "formula": "Si", "defect": "Se on a site of Si paired with an interstitial H", "symbol": "Se_Si–H_i", "charge": "+1", "space_group_of_the_host": "Fd-3m", "series": ["Local modes of an interstitial H paired with another defect, in silicon", "Local modes of Se_Si–H_i in silicon, by charge", "Local modes of Se_Si–H_i(+1) across hosts"], "method": "Every value is calculated by DFT, and not measured, in the plane-wave PAW program VASP 6.6.1, and is in the meta-GGA r²SCAN unless it's under another method's name. The cell has 216 sites, on the lattice of r²SCAN in our DFT code, with one mean-value k-point, a cutoff of 500 eV and the PAW files H_GW, Se_GW and Si. Its charge has a uniform background, and its forces no correction for that. Each run began with a rough one in PBEsol, from neutral atoms, whose mismatch in charge can set off a BRMIX warning there. The form and spin that it starts from were the lowest at this charge in HSE06, in a search of many sites, shapes and spins in our DFT code, on an earlier build, in which this charge is stable for some Fermi levels. That leaves out states whose carrier spreads into the host's bands. Such a search misses a lower form in about 4% of cases. r²SCAN relaxed that start, and moved the light atom (H#1) by ±0.02 Å along three axes. The other force constants began as the perfect supercell's in r²SCAN, with guessed springs for new bonds. Those that a local mode needs were then calculated, by further moves along it, until at least 95% of it lay along calculated moves. That analysis is by our own code. To compare methods, r²SCAN, the screened hybrid HSE06 and the GGAs PBEsol and RPBE were each set to relax the defect in a cell of 64 sites with one k-point, and to move it there along the highest of those modes, up to three (only the highest of a degenerate set), allowing for a small change in their shape. All keep that one lattice. Each method's own would change its values. A stretch's anharmonic levels solve Schrödinger's equation on r²SCAN's curve along that mode alone. That leaves out its coupling to bends, rotation and the neighbours' own motion, which matters most for H between two atoms or in a strong hydrogen bond. There is no dispersion term, spin–orbit coupling, temperature or zero-point expansion of the lattice.", "lab_check": "For modes of H, r²SCAN passed a check against 43 measured lines, mostly stretches, in Si, Ge, III–V and II–VI compounds and oxides. Taking the anharmonic fundamental where one is given, it was 3.3% off on average and 12% at worst, and its changes between defects in one host were 15% off, with the right sign in all 61 that were over 3%. Ten of those stretches have only a harmonic value, which was 5% too high on average. With the same anharmonic shifts, HSE06 was about 4% off (mostly too high), PBEsol 6% (mostly too low) and RPBE 3%. Over both H and heavier atoms, 45 isotope shifts were 4.6% off. Most of the measured lines were read in abstracts, reviews and tables, and no mode in a gap of the host's bands was among them.", "known_error": "In four defects in silicon, a 2×2×2 k-mesh changed the local modes in this cell by at most 1.3%. But it changed the two of H beside Pt by 6% and 25%, and H beside Ag didn't converge on it, so a defect with a deep level and a soft bond can be much further off. Harder PAW files at 950 eV changed 115 defects' modes by 0.5% on average and 7% at most. Moving every atom changed three defects' by at most 0.2%. A mode near a band's edge can count as local in one cell and not in another, and one can be missed if it's weakly localised, above all in a gap, or if it lies mostly on a displaced neighbour. Under 1,000 cm⁻¹ HSE06's values, which come from its forces, are now and then rough. ", "definitions": "A local mode here lies outside the perfect crystal's phonon bands (over 1% above their top, or in a gap and 2.5% clear of them), and has at least 30% of its kinetic energy on the light atoms and their neighbours. The defect's other atoms may have modes of their own, which are given apart, and only where they were calculated and lie over 2% above the bands. The point group is that of the atoms within about 3 Å of the defect, to 0.05 Å. Modes that it makes degenerate are given as one, at their mean, since the cell's shape and its k-points can split them, and can lower the point group too. Wavenumbers are harmonic unless they're called anharmonic, and are for each element's commonest isotope. Whether a mode shows in infrared absorption or Raman scattering isn't calculated. A light atom's force constants and own wavenumbers are with every other atom held, along its three principal axes, and aren't lines of a spectrum. Its quartiles are those of the wavenumbers among which its kinetic energy along that axis is shared once all atoms move. Inside the host's bands these are rough, since they rest mostly on the perfect crystal's force constants, and are no sharp lines. A small v is a vacancy.", "structure_in_r²SCAN": {"shape": "One Se lies on a 4-fold site of Si, with 4 Si at 2.44 to 3.14 Å. One H lies between the sites, with 1 Si at 1.51 Å. Those two atoms are 4.66 Å apart.", "point_group": "C3v", "atoms_Å": {"H#1": "0.000 0.000 0.000", "Si#2": "-0.882 0.870 -0.872", "Se#3": "-2.697 2.682 -2.686"}, "largest_force_left_eV/Å": 0.005}, "electrons_in_r²SCAN": {"net_spin_μB": 0, "least_gap_within_one_spin_at_the_k_point_eV": 1.04, "energies_of_other_net_spins_above_it_unrelaxed_with_64_sites_and_one_k_point_eV": {"2 μB": 1.31}}, "top_of_the_host's_phonon_bands_in_r²SCAN": "519 cm⁻¹, from the force constants of a perfect cell of 216 sites.", "local_modes": [{"r²SCAN_wavenumber_cm⁻¹": 1966, "degeneracy": 1, "lies": "279% above the host's phonon bands", "motion": "It mainly stretches Si#2–H#1.", "shares_of_its_kinetic_energy": {"H#1": 0.97, "Si#2": 0.03}, "moves_for_a_longest_of_1": {"H#1": "0.58 -0.58 0.58"}, "changes_of_bonds_with_those_moves": {"H#1–Si#2": 1.03}, "direction_of_H#1's_move": "0° from a ⟨111⟩ direction", "isotopes_in_r²SCAN": [{"change": "D in place of H at H#1", "wavenumber_cm⁻¹": 1411, "shift_cm⁻¹": -555.3, "ratio_of_H's_to_D's": 1.394}, {"change": "³⁰Si in place of ²⁸Si at Si#2", "wavenumber_cm⁻¹": 1964, "shift_cm⁻¹": -1.9}], "anharmonic_in_r²SCAN": {"fundamental_cm⁻¹": 1876, "change_from_the_harmonic_%": -4.6, "first_overtone_cm⁻¹": 3663, "fundamental_with_D_cm⁻¹": 1365, "ratio_of_H's_to_D's": 1.375, "change_in_Si#2–H#1_in_Å_and_energy_in_eV": ["-0.338 1.438", "-0.169 0.264", "0.000 0.000", "0.169 0.151", "0.338 0.467", "0.507 0.826"]}, "by_method_with_64_sites_and_one_k_point_cm⁻¹": {"r²SCAN": 1944, "HSE06": 1942, "PBEsol": 1770, "RPBE": 1836}, "methods'_range_as_%_of_their_mean": 9.3}, {"r²SCAN_wavenumber_cm⁻¹": 795, "degeneracy": 2, "split_in_this_cell_into_cm⁻¹": [799, 790], "lies": "53% above the host's phonon bands", "motion": "H#1 moves across its bond to Si#2: a bend, or wag.", "shares_of_its_kinetic_energy": {"H#1": 0.98}, "isotopes_in_r²SCAN": [{"change": "D in place of H at H#1", "wavenumber_cm⁻¹": 569, "shift_cm⁻¹": -225.8, "ratio_of_H's_to_D's": 1.397}], "by_method_with_64_sites_and_one_k_point_cm⁻¹": {"r²SCAN": 804, "HSE06": 824, "PBEsol": 734, "RPBE": 771}, "methods'_range_as_%_of_their_mean": 11.5}], "light_atoms_in_r²SCAN": [{"atom": "H#1", "neighbours_Å": {"Si#2": 1.515}, "principal_axes": [{"axis": "-0.58 0.58 -0.58", "force_constant_eV/Å²": 13.9, "own_wavenumber_cm⁻¹": 1938, "quartiles_cm⁻¹": [1970, 1970, 1970]}, {"axis": "0.03 0.72 0.69", "force_constant_eV/Å²": 2.34, "own_wavenumber_cm⁻¹": 794, "quartiles_cm⁻¹": [800, 800, 800]}, {"axis": "0.81 0.38 -0.43", "force_constant_eV/Å²": 2.28, "own_wavenumber_cm⁻¹": 785, "quartiles_cm⁻¹": [790, 790, 790]}], "harmonic_zero_point_energy_saved_by_D_meV": 63}], "bonds_by_method_with_64_sites_and_one_k_point_Å": {"H#1–Si#2": {"r²SCAN": 1.52, "HSE06": 1.526, "PBEsol": 1.56, "RPBE": 1.544}}, "host_crystal": {"primitive_cell_Å": ["0.0000 2.7221 -2.7221", "-2.7221 -2.7221 0.0000", "0.0000 2.7221 2.7221"], "supercell_matrices": {"216 sites": [[-3, -6, -3], [-3, 0, 3], [-3, 0, -3]], "64 sites": [[-2, -4, -2], [-2, 0, 2], [-2, 0, -2]]}}, "run_times": ["r²SCAN relaxation, force constants and local modes, in VASP, in the main cell (217 atoms): 3,715 s on 32 vCPUs (AMD EPYC).", "r²SCAN relaxation and displacements, in VASP, in the small cell (65 atoms): 198 s on 16 vCPUs (Intel Xeon).", "HSE06 relaxation and displacements, in VASP, in the small cell (65 atoms): 575 s on 16 vCPUs (AMD EPYC).", "PBEsol relaxation and displacements, in VASP, in the small cell (65 atoms): 93 s on 16 vCPUs (Intel Xeon).", "RPBE relaxation and displacements, in VASP, in the small cell (65 atoms): 93 s on 16 vCPUs (Intel Xeon).", "r²SCAN single point at another spin, in VASP, in the small cell (65 atoms): 50 s on 16 vCPUs (AMD EPYC)."]}